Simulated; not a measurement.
{"formula": "La2Ni3As", "space_group": "Fmmm", "property": "orbital make-up of the electronic states", "method": {"name": "r²SCAN, with Löwdin's projections of the states", "program": "our DFT code", "known_error": "In our tests on 61 crystals, our DFT code and VASP agreed within 0.05 eV on a centre and 1 point on a share nine times in ten, but another choice of orbitals often changes a share by 10 to 60% of itself, and typically moves a centre by 0.1 eV, or by 0.3 for an early metal's d and 0.7 for a metal's p."}, "notes": ["Our DFT code projects the states on free atoms' orbitals, made orthogonal by Löwdin's method, and our own script averages over energy, so counts and shares are approximate.", "A shell's centre is the mean energy of the middle 80% of its filled states, over all its element's atoms, and its marks are the means around their 10% and 90% points. Its count includes its share of the bonds, so a formally empty shell has one too.", "Energies are from the Fermi level, and states are counted down to −12 eV, or −17 for La 5d, As 4s and As 4p. A shell may have gaps between its marks, so its centre is a mean and needn't be a level. Weight in a distant band can pull a mark far out, and the centre too.", "Densities of states are of both spins, and are converged to about 5%, except beside narrow peaks and in dips. Those at the Fermi level are averaged over about 0.1 eV, so beside a steep edge they take in its tail.", "The rest of the states lies in shells that aren't named, such as most elements' outer s, or in no orbital, as between the atoms. Most metals' empty p shells aren't projected on, so their neighbours' counts and shares take in part of that weight.", "The d shell of La is wide enough to take in part of the neighbours' states, so its weight in the filled states and at the Fermi level can be too high.", "The f shell of La is empty in the free atom, so its count is mixed in from other states, and its weight in the filled states and at the Fermi level depends much on the projection."], "structure": {"cell": {"a": 8.198, "b": 8.239, "c": 14.211}, "sites": [["La", "8f", 0.25, 0.25, 0.25], ["La", "8g", 0.2398, 0, 0], ["Ni", "8i", 0, 0, 0.1659], ["Ni", "16m", 0, 0.2508, 0.4172], ["As", "8i", 0, 0, 0.3335]], "relaxed_in": "r²SCAN", "starting_structure": "a guess, made by putting other elements into a known structure and scaling its cell"}, "values": {"filled_shells": {"La 5d": {"electrons_per_atom": 2.2, "centre_eV": -2.43, "lower_mark_eV": -6.1, "upper_mark_eV": -0.6}, "La 4f": {"electrons_per_atom": 0.2, "centre_eV": -1.64, "lower_mark_eV": -3.7, "upper_mark_eV": -0.4}, "Ni 3d": {"electrons_per_atom": 8.9, "centre_eV": -1.75, "lower_mark_eV": -2.8, "upper_mark_eV": -0.7}, "As 4s": {"electrons_per_atom": 1.5, "centre_eV": -11.29, "lower_mark_eV": -11.5, "upper_mark_eV": -8.0}, "As 4p": {"electrons_per_atom": 3.8, "centre_eV": -3.48, "lower_mark_eV": -5.0, "upper_mark_eV": -0.9}}, "states_at_the_fermi_level_per_eV_per_atom": 0.52, "mean_states_per_eV_per_atom_in_ranges_from_the_fermi_level": {"−1.5 to 0 eV": 1.47, "−0.3 to 0 eV": 0.54, "0 to 0.3 eV": 0.64, "0 to 1.5 eV": 0.81}, "shares_at_the_fermi_level_percent": {"Ni 3d": 43, "La 5d": 31, "As 4p": 8, "La 4f": 3, "the rest": 14}, "states_at_the_fermi_level_per_eV_per_atom_of_its_element": {"La 5d": 0.48, "La 4f": 0.047, "Ni 3d": 0.45, "As 4s": 0.015, "As 4p": 0.24}}, "ground_state": {"method": "r²SCAN", "program": "our DFT code", "energy_above_hull_meV_per_atom": 145, "magnetic_order": "none"}, "notes_on_the_results": {"notes": ["Within 1.5 eV of the Fermi level the density of states, per eV and atom and averaged over about 0.1 eV, is highest (2.44) at −1.25 eV. It stays above half of that from −2.63 to −0.63 eV, which reaches beyond those 1.5 eV. Within 1.5 eV of the Fermi level it is lowest (0.51) at −0.05 eV."]}, "run_times": {"this_property": ["Our DFT code, r²SCAN single point with density of states (12 atoms, 7×7×7 k-mesh, 12×12×12 k-mesh for the density of states): 80 s on 16 vCPUs (Intel Xeon)."]}}